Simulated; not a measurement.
{"series": "Pairs of C on a site of O with a defect on a site of Zr in polar Hf0.5Zr0.5O2 with its cations ordered, at the charge 0", "what_changes": "the partner", "about": "These values are gathered from the members' own records, and the series may have further members that aren't given here. A pair of members is compared in the methods that have both. The methods disagree on it if two put it in opposite orders, each by more than any stated margin, and it's otherwise too close to tell if one is within that margin. Signs are counted likewise. A percentage is null where the mean size is within the margin. Agreement between methods doesn't show that they're right.", "quantities": [{"quantity": "the relaxation volume, in Å³", "methods_and_checks": ["Plane-wave PAW DFT, from supercells' stresses, with each method on its own lattice. Against measurements, and as a share of their mean size, HSE06 missed the volumes of 12 dopants in Si, Ge, GaAs and diamond by 20% on average, the pressure shifts of 16 levels in Si, Ge, GaAs and InP by 19%, and the traceless dipoles of 6 defects in Si and diamond by 26%, with every clear sign right. Most of those levels' shifts are largely the band's own. No other host was checked, and so no oxide or nitride."], "members": [{"member": "Al on a site of Zr", "HSE06": 4.1, "DD-r²SCAN": 3.9, "r²SCAN": 3.9}, {"member": "La on a site of Zr", "HSE06": 15.7, "DD-r²SCAN": 15.5, "r²SCAN": 15.6}], "agreement": {"margin": 0.7, "all methods": {"on_each_member's_sign": {"agree": 2, "disagree": 0}, "on_each_pair's_order": {"agree": 1, "disagree": 0}}, "DD-r²SCAN against HSE06": {"on_each_member's_sign": {"agree": 2, "disagree": 0}, "on_each_pair's_order": {"agree": 1, "disagree": 0}, "mean_difference": -0.2, "mean_absolute_difference_as_percent_of_the_mean_size": 2.0, "mean_absolute_difference_in_changes_between_members_as_percent_of_their_mean_size": 0.0}, "r²SCAN against HSE06": {"on_each_member's_sign": {"agree": 2, "disagree": 0}, "on_each_pair's_order": {"agree": 1, "disagree": 0}, "mean_difference": -0.15, "mean_absolute_difference_as_percent_of_the_mean_size": 1.5, "mean_absolute_difference_in_changes_between_members_as_percent_of_their_mean_size": 0.9}}}]}